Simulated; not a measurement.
{"formula": "Be3(PO4)2", "space_group": "C2/c", "property": "elastic stiffness", "method": {"name": "r²SCAN, from the stresses under strains of about 1% with the atoms relaxed, at 0 K", "program": "dft", "known_error": "In our tests of r²SCAN on semiconductors and insulators without moments, the bulk modulus was typically 6% from the measured one (167 crystals), and the shear modulus 4%, mostly too high (57)."}, "notes": ["The constants are the independent ones, in Voigt's notation, with x along a and y in the plane of a and b.", "The first three moduli are a polycrystal's, as Hill's means of Reuss's and Voigt's bounds, and they give the sound speeds and the Debye temperature. The hydrostatic bulk modulus is a single crystal's, in the limit of zero pressure. The minimum conductivity is Cahill's estimate of what vibrations alone would carry in the same solid fully disordered, at high temperature, and isn't the crystal's.", "An elastically stable crystal can still have unstable vibrations.", "The remaining notes are on the crystal's structure and ground state.", "The gap in r²SCAN is typically 20 to 30% too narrow, by our tests."], "values": {"bulk_modulus_GPa": 113, "shear_modulus_GPa": 74.0, "young_modulus_GPa": 182, "poisson_ratio": 0.23, "elastically_stable": true, "elastic_constants_GPa": {"C11": 207, "C12": 80.3, "C13": 53.8, "C22": 234, "C23": 84.1, "C33": 160, "C44": 90.3, "C55": 84.2, "C66": 78.3, "C15": -15.5, "C25": 14.4, "C35": 4.0, "C46": 8.6}, "density_g_per_cm3": 2.87, "hydrostatic_bulk_modulus_GPa": 110, "bulk_modulus_bounds_GPa": [110, 115], "shear_modulus_bounds_GPa": [71.8, 76.1], "universal_anisotropy_index": 0.34, "bulk_over_shear_modulus": 1.53, "young_moduli_along_x_y_z_GPa": [170, 172, 127], "linear_compressibilities_along_x_y_z_per_TPa": [3.06, 1.66, 4.33], "longitudinal_sound_speed_km_per_s": 8.59, "transverse_sound_speed_km_per_s": 5.08, "mean_sound_speed_km_per_s": 5.62, "debye_temperature_K": 786, "minimum_lattice_thermal_conductivity_W_per_m_K": 2.3}, "structure": {"cell": {"a": 7.579, "b": 5.056, "c": 13.548, "beta": 104.61}, "sites": [["Be", "4e", 0, 0.06, 0.25], ["Be", "8f", 0.0344, 0.3281, 0.0623], ["P", "8f", 0.2098, 0.144, 0.6281], ["O", "8f", 0.0859, 0.2652, 0.3515], ["O", "8f", 0.0963, 0.3612, 0.5578], ["O", "8f", 0.1559, 0.1224, 0.7277], ["O", "8f", 0.1833, 0.1117, 0.069]], "relaxed_in": "r²SCAN", "starting_structure": "a guess, made by putting other elements into another crystal's structure, and relaxing or resizing it with learned potentials"}, "ground_state": {"method": "r²SCAN", "program": "dft", "energy_above_hull_meV_per_atom": 0, "magnetic_order": "none"}, "run_times": {"this_property": ["r²SCAN relaxation in a fixed cell for the elastic constants, 9 runs (26 atoms, 100 k-points): from 9 s to 40 s (both of those: 6 steps) on 16 vCPUs, summing to 3.2 min."]}}